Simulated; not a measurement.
{"series": "Single impacts of Ar at 15 eV on bare faces of the class: layered, along the normal, aimed at a point 0.1 Å from the highest atom of the first element in the host's formula", "what_changes": "the material or face, and with it the cell", "about": "These values are gathered from the members' own records, and the series may have further members that aren't given here. A pair of members is compared in the methods that have both. The methods disagree on it if two put it in opposite orders, each by more than any stated margin, and it's otherwise too close to tell if one is within that margin. Signs are counted likewise. A percentage is null where the mean size is within the margin. Agreement between methods doesn't show that they're right.", "quantities": [{"quantity": "the share of its energy that the projectile takes away, in %", "methods_and_checks": [{"for": ["a free monolayer of h-BN", "a monolayer of MoS₂", "a monolayer of WSe₂", "a monolayer of WS₂"], "about": "Each value is from one trajectory of a neutral atom into a slab at rest, by Born–Oppenheimer dynamics in VASP in the functional that is named. It hasn't been checked against measurements. The periodic cells are small, which can change what leaves and the damage. Such cells were tested against much larger ones with Ar, on a learned potential. Where either cell lost an atom off its top, both lost as many in about 70%. The counts of broken bonds differed by 28% of their mean. Bonds are judged by distance."}, {"for": ["a free sheet of graphene"], "about": "Each value is from one trajectory of a neutral atom into a slab at rest, by Born–Oppenheimer dynamics in VASP in the functional that is named. In r²SCAN this method passed our check against measured scattering and trapping of noble gases on graphite, which doesn't test damage or sputtering. The periodic cells are small, which can change what leaves and the damage. Such cells were tested against much larger ones with Ar, on a learned potential. Where either cell lost an atom off its top, both lost as many in about 70%. The counts of broken bonds differed by 28% of their mean. Bonds are judged by distance."}], "members": [{"member": "a free monolayer of h-BN", "note": "In r²SCAN: The Ar is reflected, and keeps 0.87 eV (5.8% of its energy). Nothing else leaves within 193 fs. No bond is left broken or new.", "r²SCAN": 5.8, "PBEsol": 5.4, "RPBE": 7.3}, {"member": "a free sheet of graphene", "note": "In r²SCAN: The Ar is reflected, and keeps 0.93 eV (6.2% of its energy). Nothing else leaves within 172 fs. No bond is left broken or new.", "r²SCAN": 6.2}, {"member": "a monolayer of MoS₂", "note": "In r²SCAN: The Ar is reflected, and keeps 4.10 eV (27.3% of its energy). Nothing else leaves within 394 fs. No bond is left broken or new.", "r²SCAN": 27.3}, {"member": "a monolayer of WSe₂", "note": "In r²SCAN: The Ar is reflected, and keeps 5.21 eV (34.7% of its energy). Nothing else leaves within 266 fs. No bond is left broken or new.", "r²SCAN": 34.7}, {"member": "a monolayer of WS₂", "note": "In r²SCAN: The Ar is reflected, and keeps 5.40 eV (36.0% of its energy). Nothing else leaves within 525 fs. No bond is left broken or new.", "r²SCAN": 36.0}]}, {"quantity": "the projectile's greatest depth beneath the host's highest atom, in Å", "methods_and_checks": [{"for": ["a free monolayer of h-BN", "a monolayer of MoS₂", "a monolayer of WSe₂", "a monolayer of WS₂"], "about": "Each value is from one trajectory of a neutral atom into a slab at rest, by Born–Oppenheimer dynamics in VASP in the functional that is named. It hasn't been checked against measurements."}, {"for": ["a free sheet of graphene"], "about": "Each value is from one trajectory of a neutral atom into a slab at rest, by Born–Oppenheimer dynamics in VASP in the functional that is named. In r²SCAN this method passed our check against measured scattering and trapping of noble gases on graphite, which doesn't test damage or sputtering."}], "members": [{"member": "a free monolayer of h-BN", "r²SCAN": -1.13, "PBEsol": -1.1, "RPBE": -1.13}, {"member": "a free sheet of graphene", "r²SCAN": -1.21}, {"member": "a monolayer of MoS₂", "r²SCAN": -0.64}, {"member": "a monolayer of WSe₂", "r²SCAN": -0.74}, {"member": "a monolayer of WS₂", "r²SCAN": -0.68}]}, {"quantity": "the greatest kinetic energy of any of the slab's atoms, in eV", "methods_and_checks": [{"for": ["a free monolayer of h-BN", "a monolayer of MoS₂", "a monolayer of WSe₂", "a monolayer of WS₂"], "about": "Each value is from one trajectory of a neutral atom into a slab at rest, by Born–Oppenheimer dynamics in VASP in the functional that is named. It hasn't been checked against measurements."}, {"for": ["a free sheet of graphene"], "about": "Each value is from one trajectory of a neutral atom into a slab at rest, by Born–Oppenheimer dynamics in VASP in the functional that is named. In r²SCAN this method passed our check against measured scattering and trapping of noble gases on graphite, which doesn't test damage or sputtering."}], "members": [{"member": "a free monolayer of h-BN", "r²SCAN": 1.99, "PBEsol": 2.3, "RPBE": 2.03}, {"member": "a free sheet of graphene", "r²SCAN": 2.51}, {"member": "a monolayer of MoS₂", "r²SCAN": 2.18}, {"member": "a monolayer of WSe₂", "r²SCAN": 1.62}, {"member": "a monolayer of WS₂", "r²SCAN": 2.22}]}, {"quantity": "the potential energy at the step with the greatest force on the projectile, in eV", "methods_and_checks": ["Single points in VASP on structures from one r²SCAN trajectory for each member, counted from the slab at rest and the projectile far away. All the methods share those structures, and what an impact leaves is partly chance, so their agreement doesn't make a jump between members a trend. No such energy has been checked against a measurement."], "members": [{"member": "a free monolayer of h-BN", "r²SCAN": 8.72, "r²SCAN+rVV10": 8.57, "PBEsol": 8.04, "RPBE": 9.1}, {"member": "a free sheet of graphene", "r²SCAN": 8.46, "r²SCAN+rVV10": 8.3, "PBEsol": 7.78, "RPBE": 8.73}, {"member": "a monolayer of MoS₂", "r²SCAN": 9.02, "r²SCAN+rVV10": 8.84, "PBEsol": 8.1, "RPBE": 9.36}, {"member": "a monolayer of WSe₂", "r²SCAN": 11.22, "r²SCAN+rVV10": 11.04, "PBEsol": 10.23, "RPBE": 11.58}, {"member": "a monolayer of WS₂", "r²SCAN": 9.35, "r²SCAN+rVV10": 9.17, "PBEsol": 8.43, "RPBE": 9.71, "HSE06": 9.25}], "agreement": {"margin": 0.2, "all methods": {"on_each_member's_sign": {"agree": 5, "disagree": 0}, "on_each_pair's_order": {"agree": 9, "disagree": 0, "too_close_to_tell": 1}}, "r²SCAN+rVV10 against r²SCAN": {"on_each_member's_sign": {"agree": 5, "disagree": 0}, "on_each_pair's_order": {"agree": 10, "disagree": 0}, "mean_difference": -0.17, "mean_absolute_difference_as_percent_of_the_mean_size": 1.8, "mean_absolute_difference_in_changes_between_members_as_percent_of_their_mean_size": 1.3}, "PBEsol against r²SCAN": {"on_each_member's_sign": {"agree": 5, "disagree": 0}, "on_each_pair's_order": {"agree": 9, "disagree": 0, "too_close_to_tell": 1}, "mean_difference": -0.838, "mean_absolute_difference_as_percent_of_the_mean_size": 9.0, "mean_absolute_difference_in_changes_between_members_as_percent_of_their_mean_size": 14.0}, "RPBE against r²SCAN": {"on_each_member's_sign": {"agree": 5, "disagree": 0}, "on_each_pair's_order": {"agree": 10, "disagree": 0}, "mean_difference": 0.342, "mean_absolute_difference_as_percent_of_the_mean_size": 3.7, "mean_absolute_difference_in_changes_between_members_as_percent_of_their_mean_size": 3.9}}}]}